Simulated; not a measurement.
{"formula": "ZrNi3Zn2", "space_group": "P-3m1", "property": "Bader charges", "method": {"name": "r²SCAN, with Bader's analysis of the density", "program": "our DFT code", "known_error": "In our tests on over 100 crystals, our DFT code's and VASP's mean charges of an element differed by 0.01 e in the median, and by about 0.3 e at most, in perchlorates, where our DFT code's match a calculation with all the electrons."}, "notes": ["Sites are numbered by element in the order of the structure's list, and are given only where an element's atoms differ by 0.05 e or more.", "A Bader charge is not an oxidation state: in a salt it's usually smaller, and in an alloy it also counts how the atoms share the space.", "Our own script averages the atoms' charges, and gives any maximum of the density on a bond between two like atoms of a non-metal or metalloid to those atoms.", "Electrons between the atoms, as in an electride, count as an atom's unless the density has a maximum there."], "caution": "The crystal's structure or ground state is in some doubt; see the notes after the results.", "values": {"mean_charges_e": {"Zr": 1.55, "Ni": -0.57, "Zn": 0.08}, "charges_of_unlike_sites_e": {"Ni1": -0.61, "Ni2": -0.34, "Ni3": -0.75, "Zn1": -0.06, "Zn2": 0.23, "Zn3": 0.06}, "mean_basin_volumes_Å3": {"Zr": 12.7, "Ni": 13.8, "Zn": 12.4}}, "structure": {"cell": {"a": 4.187, "c": 10.384}, "sites": [["Zr", "2d", "1/3", "2/3", 0.1731], ["Ni", "2c", 0, 0, 0.2702], ["Ni", "2d", "1/3", "2/3", 0.4236], ["Ni", "2d", "1/3", "2/3", 0.9207], ["Zn", "1a", 0, 0, 0], ["Zn", "1b", 0, 0, 0.5], ["Zn", "2d", "1/3", "2/3", 0.6619]], "relaxed_in": "r²SCAN", "starting_structure": "a guess, made by putting other elements into a known structure and scaling its cell"}, "ground_state": {"method": "r²SCAN", "program": "our DFT code", "energy_above_hull_meV_per_atom": 61, "magnetic_order": "ferrimagnetic", "kind_of_order_is_decided_in_this_method": false}, "notes_on_the_results": {"notes": ["The remaining notes are on the crystal's structure and ground state.", "DFT often gives a metal weak moments that the real one lacks, so this one's may not be real."]}, "run_times": {"this_property": ["Our DFT code, r²SCAN single point with Bader charges (12 atoms, 576 k-points, spin-polarised): 48 s on 16 vCPUs (Intel Xeon)."]}}